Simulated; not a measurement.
{"solid": "CuZn", "about": "A crystal that was tested as a rival to conductors in their atomic layer deposition. It may be unstable, or no solid at these temperatures. It was relaxed from a database's structure, with no shaking. No other forms were searched, so this needn't be the lowest or the usual one.", "method": "Plane-wave PAW DFT, with no Hubbard U or spin–orbit coupling. rev-vdW-DF2 made the structures, and the other functionals are single points on those. Each energy had a search for lower electronic states, and is extrapolated to no smearing. optB88-vdW is close kin to rev-vdW-DF2, so their agreement shows little, and RPBE has no dispersion, which leaves layered and molecular crystals strained or unbound. Every functional's thermal terms come from rev-vdW-DF2's harmonic phonons (by phonopy), at a fixed volume, with no electronic, magnetic or configurational entropy. Melting, sublimation and other changes of phase are ignored.", "lab_check": "This sort of solid hasn't been checked against measurements here.", "formation_in_eV_an_atom": {"from": "solid Cu and solid Zn", "static_energy": {"rev-vdW-DF2": -0.088, "r²SCAN+rVV10": -0.113, "optB88-vdW": -0.08, "RPBE": -0.085}, "agreement_on_that": "The methods agree on the sign, and range over 0.03 eV an atom, or 36% of their mean.", "enthalpy_at_298_K": {"rev-vdW-DF2": -0.088, "r²SCAN+rVV10": -0.113, "optB88-vdW": -0.08, "RPBE": -0.085}, "free_energy_at_200_°C": {"rev-vdW-DF2": -0.091, "r²SCAN+rVV10": -0.116, "optB88-vdW": -0.082, "RPBE": -0.088}, "free_energy_at_300_°C": {"rev-vdW-DF2": -0.092, "r²SCAN+rVV10": -0.116, "optB88-vdW": -0.083, "RPBE": -0.088}, "free_energy_at_400_°C": {"rev-vdW-DF2": -0.092, "r²SCAN+rVV10": -0.117, "optB88-vdW": -0.084, "RPBE": -0.089}}, "in_rev-vdW-DF2": {"space_group": "Pm-3m (221)", "volume_in_Å³_an_atom": 12.8, "shortest_distances_in_Å": {"Cu–Cu": 2.947, "Cu–Zn": 2.552, "Zn–Zn": 2.947}, "structure": {"cell": {"a_Å": 2.947, "b_Å": 2.947, "c_Å": 2.947, "alpha": 90.0, "beta": 90.0, "gamma": 90.0}, "fractional_positions": "Zn 0.5000 0.5000 0.5000; Cu 0.0000 0.0000 0.0000"}, "phonons": {"atoms_in_the_supercell": 32, "highest_in_cm⁻¹_with_no_LO–TO_splitting": 222, "zero_point_energy_in_eV_an_atom": 0.026, "entropy_at_298_K_in_J/K_a_mole_of_formula_units": 76.6}}, "doubts": ["Some of these results are doubtful; see the notes after them."], "notes_on_the_results": {"doubts": ["1.1% of its modes are imaginary, down to 30i cm⁻¹, so either this structure would distort or the supercell or its k-mesh is too small. They count as 50 cm⁻¹, which makes its entropy doubtful."]}, "run_times": ["rev-vdW-DF2 relaxation of a crystal (2 atoms): 5 s on 16 vCPUs (AMD EPYC).", "rev-vdW-DF2 single point, with a search for lower electronic states (2 atoms): 7 s on 16 vCPUs (AMD EPYC).", "r²SCAN+rVV10 single point, with a search for lower electronic states (2 atoms): 9 s on 16 vCPUs (AMD EPYC).", "optB88-vdW single point, with a search for lower electronic states (2 atoms): 9 s on 16 vCPUs (AMD EPYC).", "RPBE single point, with a search for lower electronic states (2 atoms): 8 s on 16 vCPUs (AMD EPYC).", "rev-vdW-DF2 forces for phonopy's finite displacements, in the DFT code (32 atoms): 26 s on 16 vCPUs (AMD EPYC)."]}